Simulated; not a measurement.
{"material": "P6₃/mmc Zr₂InN(0001) on P6₃mc CdSe(0001)A", "family": "metals on semiconductors and insulators", "design": {"substrate": "CdSe", "film": "Zr2InN", "fit": 1}, "method": "One abrupt interface between two stoichiometric slabs in vacuum, at 0 K, with the film strained to the substrate. Indices are on the axes of each space group's standard setting. Each crystal was relaxed beforehand in r²SCAN+rVV10 in VASP. The learned potential PET-MAD ranked its faces and endings, and with D3 chose the arrangement, and but for magnetic metals and some other magnets set the film's thinning and inner displacements and each slab's far face, which DFT holds as they are. r²SCAN+rVV10 in our DFT code (PAW, 480 eV, dipole correction) relaxed up to 6 Å on each side of the interface, and the same atoms of each slab alone, for up to three pairs of endings. The values are those of the pair with the highest work of separation less the cost of its two cuts, which is the potential's less what the bare slabs gain in DFT. Band edges are those of the unstrained bulk crystals in HSE06, plus any spin–orbit shift from r²SCAN in VASP, lined up by the atoms' potentials in each slab's middle, and followed to the interface along any field there.", "check_against_measurements": {"summary": "The barriers were compared with published measurements on 249 pairs, whatever face was measured and with a pair's two barriers related by its measured gap, and were 0.45 eV off for electrons and 0.53 for holes (root mean square), with the largest misses on wide gaps. Their differences between two substrates under one metal beat predicting none, though for electrons only narrowly without the gaps of over 5 eV, but those between two metals on one substrate didn't: they were 0.44 eV off against 0.38, though 70% of those measured at 0.2 eV or more had the right sign. The works were compared with those of 62 pairs, mostly from liquid drops on ceramics or glass and then raised by 28% (the median by which the solid metals' calculated surface energies exceed their liquids' measured surface tensions), and were 0.76 J/m² too high on average, most of all on nitrides, SiC and diamond, and their differences were worse than predicting none (1.04 against 0.54 J/m²). The dipole is unchecked. Where two metals' barriers were calculated to differ by 0.65 eV or more, the measured difference was typically a third of that, so a ranking of metals is the calculation's, and may not hold in real contacts. The 25 electron barriers that were calculated at 0.6 eV or less, with 1.5 eV or more for holes, were 0.5 eV too low on average. About a fifth of the library was added after this comparison: most of its magnets, ordered alloys and semimetals, every crystal of over 24 atoms, and those with Pr, Nd or a noble gas. Eleven electron barriers with those metals, seven of them Cr's, were then 0.77 eV off, or 0.43 without Cr on BN, which was 2.2 eV too low. Three more were stopped unfinished.", "properties": {"electron barrier": {"bar": "missed, with an error in a change of substrate of 0.63 eV, against a bar of 0.40 and 1.31 for predicting no change", "least_change_taken_as_resolved": "0.65 eV"}, "hole barrier": {"bar": "missed, with an error in a change of substrate of 0.80 eV, against a bar of 0.40 and 1.71 for predicting no change", "least_change_taken_as_resolved": "0.8 eV"}}, "failed": {"a barrier's change between two metals on one substrate": "an error of 0.44 eV, against a bar of 0.40 and 0.38 for predicting no change", "work of separation": "an error in a change of 1.04 J/m², against a bar of 0.45 and 0.54 for predicting no change"}}, "known_limit": "Against measurements of liquid metals on crystals with a gap, this method's works of separation did worse than predicting no change. They are those of ideal, clean faces, and can be many times the measured ones, above all on diamond, SiC and nitrides.", "warnings": ["Nothing tests how far the two crystals would react in time, or whether this interface could be grown. Other faces, endings or oxygen contents can give very different values."], "caution": "Some of these results are doubtful; see the notes after them.", "substrate": {"formula": "CdSe", "space_group": "P6_3mc", "lattice_lengths_A": [4.328, 4.328, 7.049], "face": "(0001)A", "cells_in_the_ending": 4, "outer_planes_before_relaxing": "Cd₃, Se₄ at 0.9 Å", "on_the_relaxed_bare_face": "each element's outermost atom lies at a depth of 0.0 Å for Se and 0.0 Å for Cd", "hse06_gap_eV": 1.46, "r2scan_rvv10_gap_without_spin_orbit_coupling_eV": 1.08, "spin_orbit_coupling_included": true, "bare_ionisation_energy_eV": 5.75, "bare_electron_affinity_eV": 4.29}, "film": {"formula": "Zr2InN", "space_group": "P6_3/mmc", "lattice_lengths_A": [3.285, 3.285, 14.876], "face": "(0001)", "cells_in_the_ending": 1, "outer_planes_before_relaxing": "Zr, N at 1.3 Å, Zr at 2.5 Å", "on_the_relaxed_bare_face": "each element's outermost atom lies at a depth of 0.0 Å for Zr, 1.2 Å for N and 4.9 Å for In", "note": "The lattice lengths are the unstrained crystal's, and the bare levels the strained film's.", "bare_work_function_eV": 4.56}, "fit": "7 cells of Zr₂InN(0001) on 4 of CdSe(0001)A, with [41-50] along [11-20], in 64.9 Å² and 112 atoms; the film is strained by −0.4% and −0.4% in the plane and +0.3% along its normal", "values": {"electron_barrier_eV": -0.3, "hole_barrier_eV": 1.75, "work_of_separation_J_per_m2": 2.84, "shortest_distance_across_A": 2.66, "interface_dipole_eV": 0.57}, "standard_errors": {"electron_barrier_eV": 0.3, "hole_barrier_eV": 0.3, "interface_dipole_eV": 0.3}, "definitions": {"electron_barrier_eV": "The substrate's conduction edge less the Fermi level.", "hole_barrier_eV": "The Fermi level less the substrate's valence edge.", "work_of_separation_J_per_m2": "The energy to part the interface into two relaxed slabs, with the film still strained.", "shortest_distance_across_A": "The shortest distance between an atom of the substrate and one of the film.", "interface_dipole_eV": "How far joining raises the film's levels against the substrate's, from where a common vacuum level puts them.", "standard_errors": "Rough allowances for tied endings, a field in a slab, charge in r²SCAN's bands or a semimetal's gap on the k-mesh. They aren't statistical, and leave out the method's own error."}, "search": ["the learned potential PET-MAD, with D3's dispersion, relaxed 64 placings of 4 pairs of endings, and has a work of separation of 2.77 J/m² for this one", "CdSe(0001)A is made neutral by a partly filled outer plane, and ends, before relaxing and in 4 cells of its face, in Cd₃, Se₄ at 0.9 Å", "Zr₂InN ends, before relaxing and in one cell of its face, in Zr, N at 1.3 Å, Zr at 2.5 Å"], "other_endings": ["in the same DFT with CdSe ending in Se, Cd₄ at 2.7 Å, which ranks 1.12 J/m² behind: electron barrier 0.54 eV, hole barrier 0.92 eV, dipole −0.67 eV and work of separation 2.01 J/m², with a bare ionisation energy of 6.15 eV for CdSe and Zr–Se nearest across (its joined cell's furthest atom, of Se, moved 2.20 Å; less sure, for a field in a slab, a rearranged joined cell and a rearranged bare slab)"], "bonding": "shortest distance across 2.66 Å (Zr–Se, the film's atom first); contacts within 1.17 times their covalent radii and 0.7 Å of both atoms' shortest: Zr–Se 18.5 per nm² at 2.66–2.80 Å, Zr–Cd 13.9 per nm² at 3.03–3.14 Å", "structure": {"cell_A": [[8.657, 0.0, 0.0], [-4.328, 7.497, 0.0], [0.0, 0.0, 50.4]], "symbols": "Cd Se Se Se Se Cd Cd Cd Cd Se Se Se Se Cd Cd Cd Cd Se Se Se Se Cd Cd Cd Cd Se Se Se Se Cd Cd Cd Cd Se Se Se Se Cd Cd Cd Cd Se Se Se Se Cd Cd Cd Cd Se Se Se Se Cd Cd Cd In Zr N Zr In Zr N Zr In Zr N Zr In Zr N Zr In Zr N Zr In Zr N Zr In Zr N Zr In Zr N Zr In Zr N Zr In Zr N Zr In Zr N Zr In Zr N Zr In Zr N Zr In Zr N Zr", "substrate_atoms": 56, "positions_from_the_learned_potential_A": [[6.49, 3.73, 6.87], [6.5, 1.34, 7.89], [4.42, 4.94, 7.9], [2.17, 1.25, 7.66], [-0.09, 4.95, 7.88], [2.17, 6.24, 8.56], [4.15, 2.38, 8.86], [-2.16, 6.46, 8.86], [0.19, 2.4, 8.86], [2.16, 6.25, 11.28], [4.32, 2.49, 11.48], [-2.16, 6.26, 11.48], [0.01, 2.49, 11.48], [6.49, 1.25, 12.29], [4.33, 5.0, 12.29], [2.16, 1.25, 12.29], [0.0, 5.0, 12.29], [6.49, 1.25, 14.94], [4.33, 5.0, 14.94], [2.16, 1.25, 14.94], [0.0, 5.0, 14.94], [2.16, 6.25, 15.81], [4.33, 2.5, 15.81], [-2.16, 6.25, 15.81], [0.0, 2.5, 15.81], [2.16, 6.25, 18.47], [4.33, 2.5, 18.47], [-2.16, 6.25, 18.47], [0.0, 2.5, 18.47], [6.49, 1.25, 19.34], [4.33, 5.0, 19.34], [2.16, 1.25, 19.34], [0.0, 5.0, 19.34], [6.49, 1.25, 21.99], [4.33, 5.0, 21.99], [2.16, 1.25, 21.99], [0.0, 5.0, 21.99], [2.16, 6.25, 22.86], [4.33, 2.5, 22.86], [-2.16, 6.25, 22.86], [0.0, 2.5, 22.86], [2.11, 6.08, 25.5], [4.4, 2.51, 25.99], [-2.26, 6.35, 25.46], [-0.05, 2.55, 25.52], [6.64, 1.03, 26.35], [4.32, 5.17, 26.57], [2.06, 1.28, 26.41], [-0.16, 5.06, 26.49], [7.07, 0.32, 29.1], [5.41, 5.44, 29.15], [1.66, 1.26, 29.15], [2.19, 4.47, 29.2], [4.66, 2.33, 28.72], [-0.15, 6.57, 28.79], [-0.84, 3.59, 28.78], [5.35, 5.56, 43.53], [3.48, 5.92, 41.03], [-3.94, 7.35, 39.81], [5.33, 5.57, 38.53], [3.48, 5.93, 36.06], [5.33, 5.57, 33.59], [-3.93, 7.36, 32.31], [3.47, 5.94, 31.02], [2.26, 4.49, 43.53], [0.39, 4.85, 41.03], [1.62, 6.28, 39.81], [2.24, 4.5, 38.53], [0.39, 4.85, 36.06], [2.26, 4.5, 33.6], [1.63, 6.29, 32.33], [0.41, 4.84, 31.19], [4.73, 2.35, 43.53], [2.86, 2.71, 41.03], [4.1, 4.14, 39.81], [4.71, 2.35, 38.53], [2.86, 2.71, 36.06], [4.71, 2.35, 33.61], [4.09, 4.15, 32.33], [2.85, 2.7, 31.09], [-0.84, 3.42, 43.53], [5.95, 3.78, 41.03], [-1.47, 5.21, 39.81], [-0.85, 3.43, 38.53], [5.95, 3.78, 36.06], [-0.85, 3.41, 33.61], [-1.48, 5.2, 32.36], [5.94, 3.77, 31.13], [1.64, 1.28, 43.53], [-0.23, 1.64, 41.03], [1.0, 3.07, 39.81], [1.62, 1.28, 38.53], [-0.23, 1.64, 36.06], [1.62, 1.28, 33.6], [1.01, 3.05, 32.34], [-0.24, 1.63, 31.04], [-0.22, 6.63, 43.53], [-2.09, 6.99, 41.03], [3.48, 0.93, 39.81], [-0.23, 6.64, 38.53], [-2.09, 7.0, 36.06], [-0.24, 6.63, 33.61], [3.47, 0.91, 32.35], [-2.09, 6.98, 31.06], [7.2, 0.21, 43.53], [5.33, 0.57, 41.03], [6.57, 2.0, 39.81], [7.19, 0.21, 38.53], [5.33, 0.57, 36.06], [7.19, 0.2, 33.59], [6.57, 1.99, 32.35], [5.32, 0.59, 31.11]], "relaxed_positions_A": [[6.49, 3.73, 6.87], [6.5, 1.34, 7.89], [4.42, 4.94, 7.9], [2.17, 1.25, 7.66], [-0.09, 4.95, 7.88], [2.17, 6.24, 8.56], [4.15, 2.38, 8.86], [-2.16, 6.46, 8.86], [0.19, 2.4, 8.86], [2.16, 6.25, 11.28], [4.32, 2.49, 11.48], [-2.16, 6.26, 11.48], [0.01, 2.49, 11.48], [6.49, 1.25, 12.29], [4.33, 5.0, 12.29], [2.16, 1.25, 12.29], [0.0, 5.0, 12.29], [6.49, 1.25, 14.94], [4.33, 5.0, 14.94], [2.16, 1.25, 14.94], [0.0, 5.0, 14.94], [2.16, 6.25, 15.81], [4.33, 2.5, 15.81], [-2.16, 6.25, 15.81], [0.0, 2.5, 15.81], [2.16, 6.25, 18.47], [4.33, 2.5, 18.47], [-2.16, 6.25, 18.47], [0.0, 2.5, 18.47], [6.49, 1.25, 19.34], [4.33, 5.0, 19.34], [2.16, 1.25, 19.34], [0.0, 5.0, 19.34], [6.49, 1.25, 21.99], [4.33, 5.0, 21.99], [2.16, 1.25, 21.99], [0.0, 5.0, 21.99], [2.16, 6.25, 22.86], [4.33, 2.5, 22.86], [-2.16, 6.25, 22.86], [0.0, 2.5, 22.86], [2.1, 6.11, 25.49], [4.37, 2.52, 25.8], [-2.33, 6.37, 25.44], [-0.07, 2.53, 25.51], [6.59, 1.05, 26.39], [4.3, 5.12, 26.57], [2.07, 1.3, 26.43], [-0.21, 5.07, 26.44], [7.12, 0.32, 29.12], [5.39, 5.43, 29.15], [1.69, 1.26, 29.17], [2.19, 4.49, 29.22], [4.66, 2.32, 28.72], [-0.16, 6.58, 28.74], [-0.78, 3.6, 28.74], [5.36, 5.56, 43.59], [3.49, 5.92, 41.09], [-3.93, 7.35, 39.86], [5.35, 5.56, 38.59], [3.49, 5.92, 36.11], [5.34, 5.57, 33.62], [-3.92, 7.36, 32.38], [3.48, 5.93, 31.07], [2.27, 4.49, 43.59], [0.4, 4.85, 41.09], [1.64, 6.28, 39.86], [2.25, 4.49, 38.59], [0.4, 4.85, 36.11], [2.27, 4.51, 33.64], [1.63, 6.29, 32.4], [0.42, 4.83, 31.23], [4.74, 2.35, 43.59], [2.87, 2.71, 41.09], [4.11, 4.14, 39.86], [4.73, 2.35, 38.59], [2.87, 2.71, 36.11], [4.72, 2.35, 33.64], [4.1, 4.14, 32.38], [2.83, 2.7, 31.15], [-0.82, 3.42, 43.59], [5.97, 3.78, 41.09], [-1.45, 5.21, 39.86], [-0.84, 3.42, 38.59], [5.97, 3.78, 36.11], [-0.84, 3.41, 33.64], [-1.47, 5.2, 32.41], [5.96, 3.79, 31.17], [1.65, 1.27, 43.59], [-0.22, 1.64, 41.09], [1.02, 3.07, 39.86], [1.64, 1.28, 38.59], [-0.22, 1.64, 36.11], [1.64, 1.29, 33.63], [1.02, 3.05, 32.4], [-0.24, 1.62, 31.1], [-0.2, 6.63, 43.59], [-2.07, 6.99, 41.09], [3.49, 0.92, 39.86], [-0.22, 6.64, 38.59], [-2.07, 6.99, 36.11], [-0.24, 6.64, 33.64], [3.49, 0.9, 32.37], [-2.09, 6.96, 31.11], [7.22, 0.2, 43.59], [5.35, 0.56, 41.09], [6.58, 2.0, 39.86], [7.2, 0.21, 38.59], [5.35, 0.57, 36.11], [7.2, 0.21, 33.61], [6.58, 2.0, 32.39], [5.35, 0.58, 31.15]], "largest_force_eV_per_A": 0.048}, "notes_on_the_results": {"warnings": ["Alone, the slab of CdSe carries a field, by which its bare levels were moved 0.18 eV.", "CdSe's bare levels, and so the dipole, are those of its partly filled plane, and may be far from a real surface's. So may the line-up, where the crystals hardly bond.", "The Fermi level has reached r²SCAN's own conduction band, whose carriers hold it back, so the barriers are less sure. The edges are read just behind the relaxed atoms.", "A negative barrier's size isn't reliable, since the edges were corrected after the charge had settled, and the k-mesh misses the band's extremum. It means that there is little or no barrier, and that the other is about the gap.", "The joined cell has rearranged, moving an atom of Cd in CdSe by 2.3 Å, and another search could end elsewhere."]}, "run_times": ["structure search with the learned potential PET-MAD and D3 (112 atoms): 367 s on 16 vCPUs (AMD EPYC).", "r²SCAN+rVV10 potentials and edges of a bulk crystal in our DFT code (4 atoms): 6 s on 16 vCPUs (AMD EPYC).", "HSE06 band edges of a bulk crystal in our DFT code (4 atoms): 26 s on 16 vCPUs (Intel Xeon).", "r²SCAN+rVV10 relaxation of a slab in our DFT code, 5 runs (56 to 112 atoms): 51 to 412 s each on 16 vCPUs (AMD EPYC, Intel Xeon).", "r²SCAN+rVV10 single point of a slab in our DFT code, 5 runs (56 to 112 atoms): 39 to 378 s each on 16 vCPUs (AMD EPYC, Intel Xeon)."]}